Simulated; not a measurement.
{"reaction": "RhCp(CO) + H2S → RhHCp(SH)(CO)", "what": "Oxidative addition in the gas: the metal inserts into the S–H bond of H2S.", "abbreviations": {"Cp": "cyclopentadienyl, C5H5"}, "about": "One reaction of two uncharged molecules in the gas. The first is a precursor for atomic layer or chemical vapour deposition, a fragment of one or the product of its earlier exchanges, and the other a co-reactant, etchant, by-product or radical that it may meet. Such reactions run where doses overlap, and are only analogues of those on a surface. The reaction was listed by rule, so the same pair may react faster in another way, and its molecules may never have been made. Each is taken as a monomer, though some, such as BH3 and many of Al's, dimerise. Formulas show which atoms are joined, and no multiple bonds.", "method": {"program": "PySCF 2.15.1, in Gaussian basis sets with density fitting. Elements beyond Kr have scalar-relativistic core potentials, and lighter ones no relativity.", "search": "The learned potential OrbMol-v2 searched each molecule's shapes, conformers and spins. It sought the path from random guesses with the bonds half made, and by drawing the free molecules together, and followed each saddle down on both sides. Isomers of one complex are taken to interconvert freely.", "structures": "The lowest few forms of each molecule and the lowest path's saddles were relaxed in ωB97X-D3(BJ), in def2-TZVP with def2-SVP on C and H. So were that path's intermediates, and the reactants' complex and the deepest one where the potential binds them by over 34 kJ/mol, in one whole spin. That functional also gave the harmonic vibrations (by finite differences), the dipoles, the Mayer bond orders and the Hirshfeld charges, whose free atoms are spherical, spin-restricted Hartree–Fock ones.", "energies": "Single points on those structures in def2-TZVPD, with no counterpoise correction. ωB97M-V is the main method, and each molecule has the spin that is lowest in it. Open shells are unrestricted, and so is a singlet saddle, pair's complex or molecule with a partly filled d shell, where ωB97X-D3(BJ) finds that lower. Those states were tested for stability only in that functional, from which the others start. The d⁰ molecules of Cr, Ru and Os were tested too, unless a doubt says otherwise, but are taken as open shells only where all four functionals prefer that by 8 kJ/mol or more, since exact exchange favours it. Other singlet molecules are restricted and untested. r²SCAN has no exact exchange, and usually puts barriers too low. Spin–orbit coupling is left out, but for the levels of free O, OH and halogen atoms, which are from separate first-order PBE0 runs in our DFT code.", "CCSD(T)": "On restricted Hartree–Fock orbitals with a frozen core, in def2-TZVPP, plus MP2's change on going to def2-QZVPP. It isn't extrapolated to a complete basis. Transition metals' outer s and p shells, and the d shells of Ga to Br and In to I, are correlated in these valence bases with no counterpoise correction, which overbinds their saddles and complexes (by up to 26 kJ/mol, or 39%, in a few tests in MP2).", "thermal_terms": "Ideal gases at 1 bar, of rigid rotors with unscaled harmonic vibrations, each in one conformer. The entropy of modes under about 100 cm⁻¹ is damped by Grimme's formula. All the methods share these terms.", "rates": "Transition-state theory from the free reactants over each saddle, with Eckart's tunnelling. That is in series with their meeting, as hard spheres 5 Å across, and with the products' parting, by detailed balance with such a meeting (or for a single product, with its falling apart at kT/h). They're forward rates, in the limit of high pressure, with any complex in a steady state. An error of 10 kJ/mol changes one eightfold at 300 °C. The shared entropies' error can be tenfold too, and isn't in the spread."}, "known_errors": ["Against measurements on small molecules, ωB97M-V missed three of our five marks. Its reaction enthalpies are off by 7 kJ/mol on average (8%) in 27 cases with no transition metal, which passed, and by 20 (24%) in 14 with one, which missed. Its 16 rates of abstraction are off threefold on average, which passed. Its 12 other rates are off twentyfold, and their changes between like cases by 106%, which missed. The worst are its only two of transition metals: Ti(NMe2)4 with NH3 is ten million times too slow, for no known reason, and Fe(CO)4 with H2, which changes spin, 20,000 times too fast. Its 20 activation energies are off by 7 kJ/mol (42%), which missed. In that order CCSD(T), which lacks that Ti case, is off by 6%, 16%, elevenfold, eightfold and 21%. Four more cases have no calculated rate. Nearly all the rates are of silanes and germanes, and none is of Mo, W, Ru, Rh or Ir, nor of an exchange between centres, a silylation, an addition to an oxo or a transfer of O.", "In 47 random cases with a rate, most of them small, a separate search from other random starts gave one over ten times higher in 1 (2%), by 300,000 times, and over ten times lower in 2.", "DFT refines only the potential's lowest saddle for a stage, unless that fails. "], "molecules": {"RhCp(CO)": {"spin": "singlet", "other_spins_over_it_kJ_mol": {"triplet": {"ωB97M-V": 2.1, "PW6B95-D3(BJ)": 2.7, "PBE0-D3(BJ)": -0.2, "r²SCAN-D4": -1.4}}, "charges_e": ["Rh +0.22"], "dipole_D": 2.07, "symmetry_number": 1}, "H2S": {"spin": "singlet", "reacting_bonds": ["S–H 1.34 Å, order 0.99"], "charges_e": ["S -0.13"], "dipole_D": 1.16, "symmetry_number": 2}, "RhHCp(SH)(CO)": {"spin": "singlet", "reacting_bonds": ["Rh–S 2.33 Å, order 0.95", "Rh–H 1.54 Å, order 0.85"], "charges_e": ["Rh +0.31"], "dipole_D": 4.24, "symmetry_number": 1}}, "the_parted_bond_in_the_product": "S–H 2.62 Å, order 0.04", "reaction_enthalpy_at_298_K_kJ_mol": {"ωB97M-V": -146.4, "PW6B95-D3(BJ)": -141.8, "PBE0-D3(BJ)": -154.5, "r²SCAN-D4": -170.0, "CCSD(T)": -157.2, "range": "28.2 kJ/mol, 18% of their mean size", "signs": "agree"}, "of_which_zero_point_kJ_mol": 12.4, "reaction_entropy_at_298_K_J_mol_K": -156.8, "ωB97M-V_reaction_free_energy_at_1_bar_kJ_mol": {"100 °C": -87.6, "200 °C": -71.6, "300 °C": -55.8, "400 °C": -40.1}, "paths": [{"whole_spin": "singlet", "tries": 120, "path": "The lowest found. A lower one may exist.", "stages": [{"saddle_between": "the reactants' complex and the product, by descents on the potential, whose saddle is like this one", "imaginary_mode_cm-1": "611i", "enthalpy_over_the_free_reactants_at_298_K_kJ_mol": {"ωB97M-V": -94.2, "PW6B95-D3(BJ)": -96.6, "PBE0-D3(BJ)": -106.2, "r²SCAN-D4": -113.8, "CCSD(T)": -104.7, "range": "19.6 kJ/mol, 19% of their mean size", "signs": "agree"}, "of_which_zero_point_kJ_mol": 7.1, "entropy_at_298_K_J_mol_K": -151.6, "parting": ["S–H 1.39 Å, order 0.83"], "forming": ["Rh–S 2.42 Å, order 0.55", "Rh–H 2.07 Å, order 0.13"], "charge_on_the_first_reactants_atoms_e": -0.1, "structure_Å": "Rh 0.00 0.00 0.00; C 0.95 -2.14 -0.03; H 1.17 -2.69 -0.94; C 1.83 -1.17 0.61; H 2.84 -0.94 0.27; C 1.22 -0.70 1.79; H 1.66 -0.02 2.52; C -0.11 -1.22 1.79; H -0.86 -1.05 2.57; C -0.24 -2.18 0.71; H -1.12 -2.79 0.49; C -1.56 0.97 0.02; O -2.53 1.58 0.01; S 0.89 1.10 -1.96; H 0.98 1.68 -0.70; H -0.13 1.89 -2.35"}], "lowest_complexes_found": [{"what": "the reactants' complex", "enthalpy_over_the_free_reactants_at_298_K_kJ_mol": {"ωB97M-V": -125.3, "PW6B95-D3(BJ)": -125.5, "PBE0-D3(BJ)": -137.3, "r²SCAN-D4": -143.3, "range": "18.0 kJ/mol, 14% of their mean size", "signs": "agree"}, "entropy_at_298_K_J_mol_K": -156.1, "parting": ["S–H 1.35 Å, order 0.94"], "forming": ["Rh–S 2.28 Å, order 0.70", "Rh–H 3.01 Å, order 0.00"], "charge_on_the_first_reactants_atoms_e": -0.16}]}], "rates": {"°C": [100, 200, 300, 400], "log10_rate_constant_cm3_per_molecule_and_s": {"ωB97M-V": [-9.4, -9.3, -9.3, -9.3], "PW6B95-D3(BJ)": [-9.4, -9.3, -9.3, -9.3], "PBE0-D3(BJ)": [-9.4, -9.3, -9.3, -9.3], "r²SCAN-D4": [-9.4, -9.3, -9.3, -9.3], "CCSD(T)": [-9.4, -9.3, -9.3, -9.3], "range": [0.0, 0.0, 0.0, 0.0]}, "ωB97M-V_log10_chance_per_collision": [0.0, 0.0, 0.0, 0.0], "ωB97M-V_limited_at_300_°C_by": "the reactants' meeting, so this is only a ceiling, and the need to line up can make the real rate far lower", "ωB97M-V_tunnelling_factor_at_the_highest_saddle": [1.0, 1.0, 1.0, 1.0]}, "doubts": ["A single product has to lose its energy in collisions, so at a reactor's low pressure the rate can be far lower, or the product may fall apart in another way.", "Some of these results are doubtful; see the notes after them."], "notes_on_the_results": {"doubts": ["Its highest saddle lies below the free reactants in electronic energy, where transition-state theory overstates the rate. No barrier was sought on the way into the complex before it."]}, "run_times": ["search over shapes, conformers and spins, with the learned potential OrbMol-v2, 3 runs (3 to 16 atoms): 6 to 95 s each on 4 vCPUs (AMD EPYC, Intel Xeon).", "ωB97X-D3(BJ) relaxations and vibrations, and single points in four functionals, in PySCF, 2 runs (13 to 16 atoms): 1,581 to 1,894 s each on 8 vCPUs (AMD EPYC).", "ωB97X-D3(BJ) relaxations and vibrations, and single points in four functionals, in PySCF (3 atoms): 7 s on 4 vCPUs (Intel Xeon).", "search for a reaction's path, with the learned potential OrbMol-v2 (16 atoms): 521 s on 16 vCPUs (AMD EPYC).", "ωB97X-D3(BJ) saddle search and vibrations, and single points in four functionals, in PySCF (16 atoms): 1,202 s on 8 vCPUs (AMD EPYC).", "ωB97X-D3(BJ) relaxation of a complex, its vibrations, and single points in four functionals, in PySCF (16 atoms): 1,281 s on 8 vCPUs (AMD EPYC).", "CCSD(T) in a triple-zeta basis, and MP2 in that and a quadruple-zeta one, in PySCF, 2 runs (16 atoms): 5,160 to 8,163 s each on 32 vCPUs (AMD EPYC).", "CCSD(T) in a triple-zeta basis, and MP2 in that and a quadruple-zeta one, in PySCF (13 atoms): 2,704 s on 16 vCPUs (Intel Xeon).", "CCSD(T) in a triple-zeta basis, and MP2 in that and a quadruple-zeta one, in PySCF (3 atoms): 4 s on 4 vCPUs (AMD EPYC)."]}